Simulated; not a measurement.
{"material": "R3m BaTiO₃(11-20) on Pnma SrY₂O₄(001)", "family": "junctions of semiconductors and insulators", "design": {"substrate": "SrY2O4", "film": "BaTiO3 R3m", "fit": 1}, "method": "One abrupt interface between two stoichiometric slabs in vacuum, at 0 K, with the film strained to the substrate. Indices are on the axes of each space group's standard setting. Each crystal was relaxed beforehand in r²SCAN+rVV10 in VASP. The learned potential PET-MAD ranked its faces and endings, and with D3 chose the arrangement, and but for magnetic metals and some other magnets set the film's thinning and inner displacements and each slab's far face, which DFT holds as they are. r²SCAN+rVV10 in our DFT code (PAW, 480 eV, dipole correction) relaxed up to 6 Å on each side of the interface, and the same atoms of each slab alone, for up to three pairs of endings. The values are those of the pair with the highest work of separation less the cost of its two cuts, which is the potential's less what the bare slabs gain in DFT. Band edges are those of the unstrained bulk crystals in HSE06, plus any spin–orbit shift from r²SCAN in VASP, lined up by the atoms' potentials in each slab's middle, and followed to the interface along any field there.", "check_against_measurements": {"summary": "The valence offsets were compared with published measurements on 103 pairs, whatever face was measured, and the conduction offsets on 40, many of them derived from measured gaps. They were 0.91 and 0.93 eV off (root mean square). Half of the valence offsets were within 0.38 eV, but 19 missed by over 1 eV, and the worst by 3.9 eV. Sorted afterwards, those with a face that is said to be made neutral by a partly filled plane, or with a warning of a field, did no better than predicting no change, and those with a gap of over 6 eV were about 1.2 eV off. The work and the dipole are unchecked. About a fifth of the library was added after this comparison: most of its magnets, ordered alloys and semimetals, every crystal of over 24 atoms, and those with Pr, Nd or a noble gas.", "properties": {"valence offset": {"bar": "missed, with a mean error in a change of 0.92 eV, against a bar of 0.35 and 1.76 for predicting no change", "least_change_taken_as_resolved": "0.95 eV"}, "conduction offset": {"bar": "missed, with a mean error in a change of 0.70 eV, against a bar of 0.35 and 1.42 for predicting no change", "least_change_taken_as_resolved": "0.95 eV"}}}, "warnings": ["Only those faces of SrY₂O₄ that have small cells were tried, so it may have one of lower energy.", "Nothing tests how far the two crystals would react in time, or whether this interface could be grown. Other faces, endings or oxygen contents can give very different values."], "caution": "Some of these results are doubtful; see the notes after them.", "substrate": {"formula": "SrY2O4", "space_group": "Pnma", "lattice_lengths_A": [10.03, 3.404, 11.889], "face": "(001)", "cells_in_the_ending": 1, "outer_planes_before_relaxing": "O, O at 0.5 Å, Sr at 0.8 Å, Y₂ at 1.3 Å", "on_the_relaxed_bare_face": "each element's outermost atom lies at a depth of 0.0 Å for O, 0.8 Å for Sr and 0.9 Å for Y", "hse06_gap_eV": 5.3, "r2scan_rvv10_gap_without_spin_orbit_coupling_eV": 4.25, "spin_orbit_coupling_included": true, "bare_ionisation_energy_eV": 6.37, "bare_electron_affinity_eV": 1.06}, "film": {"formula": "BaTiO3", "space_group": "R3m", "lattice_lengths_A": [5.654, 5.654, 6.944], "face": "(11-20)", "cells_in_the_ending": 1, "outer_planes_before_relaxing": "O, BaTiO at 1.4 Å, O₂ at 2.8 Å (the cut goes through a plane of O₂, and leaves it partly filled, with O)", "on_the_relaxed_bare_face": "each element's outermost atom lies at a depth of 0.0 Å for O, 1.0 Å for Ba and 1.3 Å for Ti", "note": "The lattice lengths are the unstrained crystal's, and the bare levels the strained film's.", "hse06_gap_eV": 3.67, "r2scan_rvv10_gap_without_spin_orbit_coupling_eV": 2.6, "spin_orbit_coupling_included": true, "bare_ionisation_energy_eV": 7.11, "bare_electron_affinity_eV": 3.45}, "fit": "3 cells of BaTiO₃(11-20) on 2 of SrY₂O₄(001), with [2-201] along [010], in 68.3 Å² and 217 atoms; the film is strained by +2.2% and −1.7% in the plane and +0.1% along its normal", "values": {"valence_offset_eV": -0.5, "conduction_offset_eV": -2.13, "work_of_separation_J_per_m2": 1.47, "shortest_distance_across_A": 1.93, "interface_dipole_eV": 0.25, "alignment": "staggered (type II), with the lower conduction edge in BaTiO₃ and the higher valence edge in SrY₂O₄"}, "standard_errors": {}, "definitions": {"valence_offset_eV": "The film's valence edge less the substrate's.", "conduction_offset_eV": "The film's conduction edge less the substrate's.", "work_of_separation_J_per_m2": "The energy to part the interface into two relaxed slabs, with the film still strained.", "shortest_distance_across_A": "The shortest distance between an atom of the substrate and one of the film.", "interface_dipole_eV": "How far joining raises the film's levels against the substrate's, from where a common vacuum level puts them."}, "search": ["the learned potential PET-MAD, with D3's dispersion, relaxed 32 placings, and has a work of separation of 1.59 J/m² for this one", "SrY₂O₄ ends, before relaxing and in one cell of its face, in O, O at 0.5 Å, Sr at 0.8 Å, Y₂ at 1.3 Å", "BaTiO₃ ends, before relaxing and in one cell of its face, in O, BaTiO at 1.4 Å, O₂ at 2.8 Å (the cut goes through a plane of O₂, and leaves it partly filled, with O)"], "other_endings": [], "bonding": "shortest distance across 1.93 Å (Ti–O, the film's atom first); contacts within 1.17 times their covalent radii and 0.7 Å of both atoms' shortest: Ti–O 2.9 per nm² at 1.93–2.15 Å, O–Y 7.3 per nm² at 2.25–2.96 Å, Ba–O 1.5 per nm² at 2.45 Å, O–Sr 5.9 per nm² at 2.48–2.82 Å", "structure": {"cell_A": [[6.808, 0.0, 0.0], [0.0, 10.03, 0.0], [0.0, 0.0, 56.0]], "symbols": "O O Sr Y Y O O O O Y Y Sr O O O O Sr Y Y O O O O Y Y Sr O O O O Sr Y Y O O O O Y Y Sr O O O O Sr Y Y O O O O Y Y Sr O O O O Sr Y Y O O O O Y Y Sr O O O O Sr Y Y O O O O Y Y Sr O O O O Sr Y Y O O O O Y Y Sr O O O O Sr Y Y O O O O Y Y Sr O O O Ba Ti O O O Ba Ti O O O Ba Ti O O O Ba Ti O O O Ba Ti O O O Ba Ti O O O Ba Ti O O O Ba Ti O O O Ba Ti O O O Ba Ti O O O Ba Ti O O O Ba Ti O O O Ba Ti O O O Ba Ti O O O Ba Ti O O O Ba Ti O O O Ba Ti O O O Ba Ti O O O Ba Ti O O O Ba Ti O O O Ba Ti O O", "substrate_atoms": 112, "positions_from_the_learned_potential_A": [[0.85, 9.71, 6.64], [2.55, 2.81, 7.22], [0.85, 7.52, 7.39], [0.85, 3.99, 7.78], [2.55, 0.62, 7.57], [2.55, 5.67, 7.87], [2.55, 8.54, 8.9], [0.85, 1.19, 9.26], [0.85, 4.26, 9.92], [0.85, 9.24, 10.33], [2.55, 5.8, 10.32], [2.55, 2.4, 10.71], [0.85, 7.08, 11.12], [2.55, 9.88, 11.56], [2.55, 4.87, 12.36], [0.85, 2.12, 12.85], [2.55, 7.5, 13.15], [2.55, 0.78, 13.61], [0.85, 4.24, 13.62], [0.85, 9.28, 14.01], [0.85, 6.28, 14.7], [2.55, 3.75, 15.17], [2.55, 0.75, 15.86], [2.55, 5.79, 16.25], [0.85, 9.25, 16.26], [0.85, 2.53, 16.72], [2.55, 7.91, 17.02], [0.85, 5.16, 17.51], [0.85, 0.15, 18.31], [2.55, 2.89, 18.79], [0.85, 7.55, 19.1], [0.85, 4.24, 19.55], [2.55, 0.77, 19.57], [2.55, 5.77, 19.96], [2.55, 8.76, 20.65], [0.85, 1.27, 21.11], [0.85, 4.26, 21.8], [0.85, 9.26, 22.19], [2.55, 5.79, 22.21], [2.55, 2.48, 22.66], [0.85, 7.14, 22.97], [2.55, 9.88, 23.45], [2.53, 4.92, 24.25], [0.86, 2.1, 24.73], [2.56, 7.51, 25.21], [2.56, 0.75, 25.48], [0.83, 4.25, 25.46], [0.8, 9.24, 25.93], [0.7, 6.21, 26.63], [2.58, 3.68, 26.91], [2.5, 0.71, 27.73], [2.5, 5.74, 28.07], [0.95, 9.05, 28.26], [0.77, 2.45, 28.26], [2.68, 7.89, 27.83], [0.92, 4.63, 28.96], [4.26, 9.71, 6.64], [5.96, 2.81, 7.22], [4.25, 7.52, 7.39], [4.26, 3.99, 7.78], [5.96, 0.62, 7.57], [5.95, 5.67, 7.87], [5.96, 8.54, 8.9], [4.25, 1.19, 9.26], [4.25, 4.26, 9.92], [4.26, 9.24, 10.33], [5.96, 5.8, 10.32], [5.96, 2.4, 10.71], [4.25, 7.08, 11.12], [5.96, 9.88, 11.56], [5.96, 4.87, 12.36], [4.25, 2.12, 12.85], [5.96, 7.5, 13.15], [5.96, 0.78, 13.61], [4.25, 4.24, 13.62], [4.25, 9.28, 14.01], [4.25, 6.28, 14.7], [5.96, 3.75, 15.17], [5.96, 0.75, 15.86], [5.96, 5.79, 16.25], [4.25, 9.25, 16.26], [4.25, 2.53, 16.72], [5.96, 7.91, 17.02], [4.25, 5.16, 17.51], [4.25, 0.15, 18.31], [5.96, 2.89, 18.79], [4.25, 7.55, 19.1], [4.25, 4.24, 19.55], [5.96, 0.77, 19.57], [5.96, 5.77, 19.96], [5.96, 8.76, 20.65], [4.25, 1.27, 21.11], [4.25, 4.26, 21.8], [4.25, 9.26, 22.19], [5.96, 5.79, 22.21], [5.96, 2.48, 22.66], [4.25, 7.14, 22.97], [5.96, 9.88, 23.45], [5.97, 4.83, 24.19], [4.25, 2.08, 24.68], [5.96, 7.45, 25.06], [5.98, 0.74, 25.49], [4.26, 4.22, 25.46], [4.32, 9.29, 25.84], [4.41, 6.13, 26.65], [5.88, 3.62, 26.97], [6.01, 0.64, 27.84], [5.96, 5.63, 28.28], [4.33, 9.18, 28.06], [4.14, 2.46, 28.45], [5.83, 7.92, 29.27], [3.99, 4.99, 29.61], [5.89, 3.41, 49.36], [5.86, 0.87, 48.33], [4.86, 4.02, 48.09], [3.52, 2.66, 48.18], [5.83, 3.43, 46.68], [3.5, 5.17, 46.86], [3.59, 2.49, 45.34], [2.48, 5.73, 45.39], [5.89, 0.93, 45.39], [3.58, 5.09, 43.97], [5.85, 3.41, 43.95], [5.87, 0.81, 42.54], [4.75, 4.08, 42.54], [3.63, 2.6, 42.54], [5.85, 3.42, 41.14], [3.58, 5.09, 41.12], [3.6, 2.49, 39.71], [2.48, 5.75, 39.71], [5.9, 0.93, 39.71], [3.58, 5.09, 38.31], [5.85, 3.41, 38.29], [5.87, 0.81, 36.88], [4.75, 4.08, 36.88], [3.63, 2.6, 36.88], [5.85, 3.42, 35.5], [3.59, 5.1, 35.43], [3.59, 2.52, 34.08], [2.49, 5.78, 34.06], [5.87, 0.91, 34.06], [3.55, 5.13, 32.63], [5.78, 3.39, 32.71], [5.93, 0.85, 31.35], [4.8, 4.08, 31.13], [3.41, 2.59, 31.05], [5.88, 3.13, 30.08], [3.62, 0.07, 49.36], [3.6, 7.56, 48.33], [2.59, 0.67, 48.09], [1.25, 9.34, 48.18], [3.56, 0.08, 46.68], [1.24, 1.83, 46.86], [1.32, 9.18, 45.34], [0.22, 2.39, 45.39], [3.62, 7.62, 45.39], [1.31, 1.74, 43.97], [3.58, 0.07, 43.95], [3.6, 7.5, 42.54], [2.48, 0.73, 42.54], [1.36, 9.29, 42.54], [3.58, 0.07, 41.14], [1.31, 1.74, 41.12], [1.33, 9.17, 39.71], [0.21, 2.4, 39.71], [3.63, 7.62, 39.71], [1.31, 1.74, 38.31], [3.58, 0.07, 38.29], [3.6, 7.5, 36.88], [2.48, 0.73, 36.88], [1.36, 9.29, 36.88], [3.59, 0.05, 35.47], [1.31, 1.74, 35.45], [1.32, 9.18, 34.07], [0.19, 2.42, 34.06], [3.63, 7.62, 34.02], [1.3, 1.79, 32.66], [3.5, 0.02, 32.68], [3.61, 7.47, 31.17], [2.69, 0.79, 31.23], [1.27, 9.84, 30.56], [3.87, 0.13, 30.03], [1.35, 6.76, 49.36], [1.33, 4.22, 48.33], [0.32, 7.36, 48.09], [5.79, 6.0, 48.18], [1.29, 6.77, 46.68], [5.77, 8.51, 46.86], [5.86, 5.83, 45.34], [4.75, 9.07, 45.39], [1.35, 4.27, 45.39], [5.85, 8.43, 43.97], [1.31, 6.76, 43.95], [1.33, 4.16, 42.54], [0.21, 7.42, 42.54], [5.9, 5.95, 42.54], [1.31, 6.76, 41.14], [5.85, 8.43, 41.12], [5.87, 5.83, 39.71], [4.75, 9.09, 39.71], [1.36, 4.28, 39.71], [5.85, 8.43, 38.31], [1.31, 6.76, 38.29], [1.33, 4.16, 36.88], [0.21, 7.42, 36.88], [5.9, 5.95, 36.88], [1.32, 6.8, 35.47], [5.85, 8.42, 35.4], [5.87, 5.82, 34.05], [4.75, 9.08, 34.06], [1.34, 4.32, 34.09], [5.84, 8.48, 32.53], [1.28, 6.86, 32.59], [1.34, 4.25, 31.35], [0.13, 7.35, 31.13], [5.92, 5.82, 31.2], [1.4, 7.05, 29.93]], "relaxed_positions_A": [[0.85, 9.71, 6.64], [2.55, 2.81, 7.22], [0.85, 7.52, 7.39], [0.85, 3.99, 7.78], [2.55, 0.62, 7.57], [2.55, 5.67, 7.87], [2.55, 8.54, 8.9], [0.85, 1.19, 9.26], [0.85, 4.26, 9.92], [0.85, 9.24, 10.33], [2.55, 5.8, 10.32], [2.55, 2.4, 10.71], [0.85, 7.08, 11.12], [2.55, 9.88, 11.56], [2.55, 4.87, 12.36], [0.85, 2.12, 12.85], [2.55, 7.5, 13.15], [2.55, 0.78, 13.61], [0.85, 4.24, 13.62], [0.85, 9.28, 14.01], [0.85, 6.28, 14.7], [2.55, 3.75, 15.17], [2.55, 0.75, 15.86], [2.55, 5.79, 16.25], [0.85, 9.25, 16.26], [0.85, 2.53, 16.72], [2.55, 7.91, 17.02], [0.85, 5.16, 17.51], [0.85, 0.15, 18.31], [2.55, 2.89, 18.79], [0.85, 7.55, 19.1], [0.85, 4.24, 19.55], [2.55, 0.77, 19.57], [2.55, 5.77, 19.96], [2.55, 8.76, 20.65], [0.85, 1.27, 21.11], [0.85, 4.26, 21.8], [0.85, 9.26, 22.19], [2.55, 5.79, 22.21], [2.55, 2.48, 22.66], [0.85, 7.14, 22.97], [2.55, 9.88, 23.45], [2.53, 4.92, 24.26], [0.86, 2.1, 24.77], [2.57, 7.51, 25.19], [2.56, 0.75, 25.48], [0.84, 4.25, 25.46], [0.81, 9.23, 25.95], [0.7, 6.23, 26.65], [2.59, 3.68, 26.91], [2.51, 0.7, 27.73], [2.5, 5.74, 28.07], [0.96, 9.06, 28.24], [0.78, 2.45, 28.24], [2.69, 7.89, 27.93], [0.92, 4.62, 28.96], [4.26, 9.71, 6.64], [5.96, 2.81, 7.22], [4.25, 7.52, 7.39], [4.26, 3.99, 7.78], [5.96, 0.62, 7.57], [5.95, 5.67, 7.87], [5.96, 8.54, 8.9], [4.25, 1.19, 9.26], [4.25, 4.26, 9.92], [4.26, 9.24, 10.33], [5.96, 5.8, 10.32], [5.96, 2.4, 10.71], [4.25, 7.08, 11.12], [5.96, 9.88, 11.56], [5.96, 4.87, 12.36], [4.25, 2.12, 12.85], [5.96, 7.5, 13.15], [5.96, 0.78, 13.61], [4.25, 4.24, 13.62], [4.25, 9.28, 14.01], [4.25, 6.28, 14.7], [5.96, 3.75, 15.17], [5.96, 0.75, 15.86], [5.96, 5.79, 16.25], [4.25, 9.25, 16.26], [4.25, 2.53, 16.72], [5.96, 7.91, 17.02], [4.25, 5.16, 17.51], [4.25, 0.15, 18.31], [5.96, 2.89, 18.79], [4.25, 7.55, 19.1], [4.25, 4.24, 19.55], [5.96, 0.77, 19.57], [5.96, 5.77, 19.96], [5.96, 8.76, 20.65], [4.25, 1.27, 21.11], [4.25, 4.26, 21.8], [4.25, 9.26, 22.19], [5.96, 5.79, 22.21], [5.96, 2.48, 22.66], [4.25, 7.14, 22.97], [5.96, 9.88, 23.45], [5.97, 4.83, 24.2], [4.26, 2.08, 24.71], [5.97, 7.44, 25.05], [5.98, 0.73, 25.48], [4.26, 4.22, 25.46], [4.31, 9.28, 25.86], [4.4, 6.14, 26.65], [5.87, 3.64, 26.98], [6.01, 0.64, 27.84], [5.97, 5.62, 28.27], [4.33, 9.18, 28.08], [4.15, 2.46, 28.45], [5.85, 7.94, 29.34], [3.99, 4.99, 29.62], [5.88, 3.43, 49.36], [5.85, 0.89, 48.33], [4.84, 4.03, 48.09], [3.5, 2.67, 48.17], [5.81, 3.44, 46.68], [3.49, 5.18, 46.86], [3.57, 2.5, 45.33], [2.47, 5.74, 45.39], [5.88, 0.94, 45.38], [3.57, 5.1, 43.97], [5.83, 3.43, 43.95], [5.86, 0.83, 42.54], [4.73, 4.09, 42.54], [3.61, 2.62, 42.54], [5.83, 3.43, 41.14], [3.56, 5.1, 41.12], [3.59, 2.5, 39.71], [2.46, 5.76, 39.71], [5.88, 0.95, 39.71], [3.57, 5.1, 38.31], [5.83, 3.43, 38.29], [5.86, 0.83, 36.88], [4.73, 4.09, 36.88], [3.61, 2.62, 36.88], [5.84, 3.43, 35.51], [3.58, 5.12, 35.44], [3.58, 2.53, 34.08], [2.47, 5.79, 34.04], [5.86, 0.92, 34.06], [3.55, 5.13, 32.64], [5.79, 3.39, 32.73], [5.93, 0.85, 31.35], [4.79, 4.09, 31.13], [3.41, 2.6, 31.06], [5.89, 3.13, 30.09], [3.61, 0.08, 49.36], [3.58, 7.57, 48.33], [2.58, 0.69, 48.09], [1.23, 9.36, 48.17], [3.54, 0.1, 46.68], [1.22, 1.84, 46.86], [1.3, 9.19, 45.33], [0.2, 2.4, 45.39], [3.61, 7.63, 45.38], [1.3, 1.76, 43.97], [3.56, 0.08, 43.95], [3.59, 7.51, 42.54], [2.46, 0.75, 42.54], [1.35, 9.3, 42.54], [3.57, 0.09, 41.14], [1.29, 1.76, 41.12], [1.32, 9.19, 39.71], [0.19, 2.42, 39.71], [3.61, 7.63, 39.71], [1.3, 1.76, 38.31], [3.56, 0.08, 38.29], [3.59, 7.51, 36.88], [2.46, 0.75, 36.88], [1.35, 9.3, 36.88], [3.58, 0.07, 35.48], [1.3, 1.75, 35.46], [1.31, 9.18, 34.07], [0.17, 2.43, 34.04], [3.62, 7.63, 34.03], [1.29, 1.79, 32.66], [3.5, 0.02, 32.69], [3.6, 7.48, 31.17], [2.68, 0.8, 31.25], [1.28, 9.83, 30.57], [3.87, 0.15, 30.04], [1.34, 6.77, 49.36], [1.31, 4.23, 48.33], [0.31, 7.38, 48.09], [5.77, 6.02, 48.17], [1.27, 6.79, 46.68], [5.76, 8.53, 46.86], [5.84, 5.85, 45.33], [4.74, 9.09, 45.39], [1.34, 4.29, 45.38], [5.83, 8.45, 43.97], [1.29, 6.77, 43.95], [1.32, 4.17, 42.54], [0.19, 7.43, 42.54], [5.88, 5.96, 42.54], [1.3, 6.77, 41.14], [5.83, 8.44, 41.12], [5.86, 5.84, 39.71], [4.73, 9.11, 39.71], [1.35, 4.29, 39.71], [5.83, 8.45, 38.31], [1.29, 6.77, 38.29], [1.32, 4.17, 36.88], [0.19, 7.43, 36.88], [5.88, 5.96, 36.88], [1.31, 6.81, 35.49], [5.84, 8.43, 35.42], [5.86, 5.83, 34.05], [4.74, 9.09, 34.06], [1.33, 4.32, 34.09], [5.83, 8.48, 32.55], [1.29, 6.85, 32.63], [1.33, 4.26, 31.34], [0.11, 7.35, 31.11], [5.91, 5.82, 31.22], [1.39, 6.97, 29.97]], "largest_force_eV_per_A": 0.042}, "notes_on_the_results": {"warnings": ["The slab of BaTiO₃ carries a field, by which its levels are put 0.21 eV lower at the interface than in its middle. The values are less sure for that.", "BaTiO₃'s bare levels, and so the dipole, are those of its partly filled plane, and may be far from a real surface's. So may the line-up, where the crystals hardly bond."]}, "run_times": ["structure search with the learned potential PET-MAD and D3 (217 atoms): 439 s on 16 vCPUs (AMD EPYC).", "r²SCAN+rVV10 potentials and edges of a bulk crystal in our DFT code, 2 runs (5 to 28 atoms): 8 to 9 s each on 16 vCPUs (AMD EPYC, Intel Xeon).", "HSE06 band edges of a bulk crystal in our DFT code (28 atoms): 7 s on 60 vCPUs (AMD EPYC).", "HSE06 band edges of a bulk crystal in our DFT code (5 atoms): 6 s on 16 vCPUs (AMD EPYC).", "r²SCAN+rVV10 relaxation of a slab in our DFT code, 3 runs (105 to 217 atoms): 116 to 1,237 s each on 16 vCPUs (AMD EPYC, Intel Xeon).", "r²SCAN+rVV10 single point of a slab in our DFT code, 3 runs (105 to 217 atoms): 55 to 411 s each on 16 vCPUs (AMD EPYC, Intel Xeon)."]}